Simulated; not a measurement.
{"film": "amorphous In₂O₃ (in cells of 150 atoms)", "defect": "one H in an oxygen vacancy", "series": "Single H atoms in oxygen vacancies in amorphous In₂O₃ (in cells of 150 atoms), from site to site", "method": "Plane-wave PAW DFT in our DFT code, at the one k-point (¼, ¼, ¼) and at the film's own fixed lattice. r²SCAN found the structures, with the middle of a smooth cutoff at 330 eV in the searches and then at 540 eV. HSE06, DD-PBE0 and HISS are single points at those structures, at 510 eV. DD-PBE0 has 1/ε∞ = 0.238 of exact exchange, by the film's calculated ε∞, and HISS is a double range-separated hybrid. An even number of electrons was relaxed without spin, and then tested for a lower magnetic state in r²SCAN, but in the hybrids only at saddles with a narrow gap. \"HSE06, relaxed\" is no single point, but has each structure converged again in HSE06. At each charge DFT relaxed starting structures about the site, and for a full shell that stayed there a learned potential proposed more. The lowest form at the site was taken, which needn't be the lowest in the cell. Where hops were searched, it then settled, step by step, into any lower minimum that it reaches with its electrons kept, either over less than 0.2 eV or, if that minimum is no hop away, by a way no higher than its lowest hop. Values are for the settled form unless they say otherwise. Only forms with the H on metal were searched, and a hydroxyl beside trapped electrons may lie lower, as one did by 1.1 eV in r²SCAN in a cell of amorphous SnO₂. Further electrons count as the defect's if a metal within 4.2 Å of the H has a good share of them, so their trap may be a new bond beside it. Some starts at −1 moved metals, an O or the H by 1 to 3 Å to make room for one, and how fast such a form arises is unknown. The learned potential followed up only the first round of those starts, and only where that gave a new or lower form. A hop moves an O or H by over 1.5 Å to another site, or changes what an H is bonded to. It keeps any trapped electrons at every minimum and saddle on its way, and in r²SCAN has a barrier back of at least 0.15 eV. Its barrier is r²SCAN's highest saddle over the start, with no zero-point energy or correction for images. Where it has several, those within 0.1 eV of that one were tested too, and some lower ones, as where its prefactor is large. Its rate adds the waiting time over any of them that lengthens the wait by a quarter or more in some method. An untested one may still be the slowest. A rate is along that one way, and counts no time in any minimum but the start. A hop's end may fall further. A single hop may be undone, so these aren't the activation energies of diffusion. Climbing-image nudged elastic bands (NEBs) ran towards the likeliest neighbouring minima. A saddle was sought at each hump, and any that converged was relaxed down both sides, until saddles, or NEBs with no hump, joined the two ends, or a few rounds had run. The lowest hops found are given, with each sort of end in turn. Rates are from harmonic transition-state theory with quantum modes and no thermal expansion, times Skodje and Truhlar's tunnelling factor for a parabolic barrier. A prefactor is one saddle's rate divided by exp(−barrier/kT), so it includes the zero-point energy, which the barrier leaves out. Every method's rate has r²SCAN's prefactor, in which any other mode within 15 cm⁻¹ of zero counts as 15. The modes are the whole cell's, at the lower cutoff. Structures and charges are r²SCAN's. A metal counts as bonded to O and to H within 2.65 and 2.45 Å for In. A bond to O is broken or made if it passes that by 0.15 Å on both sides. Coordinates are in Å from the O, the vacant site, the H or the middle of two H.", "film's_making": "The film is modelled by 6 cubic and periodic cells of 150 atoms, with no surface and no hydrogen of their own. They're fully oxidised (In at +3), so no cation dopes them, and they have no carriers. A learned potential cooled each from a melt, at 30 K/ps from 1,900 to 700 K, at no pressure. 6 more of this film's cells were dropped for beginning to crystallise. r²SCAN relaxed the cells to zero pressure, though a cube keeps a shear stress, mostly of 1 to 2 GPa, and aged them: it put a vacancy (neutral, and +2) or a proton at each O, or a hydride beside each metal atom, relaxed, undid that and relaxed again, and kept forms that were over 0.04 eV lower with no O–O or metal–metal bond. A wider search can still find lower ones. A sputtered or ALD film isn't made so, and its structure may differ.", "known_errors": "A random sample of defects was repeated, across some tens of amorphous oxides of In or Sn with various other cations. At the same structures, 55 r²SCAN barriers differed in VASP by 0.04 eV (root mean square; 5% of their mean). Against the RPA at the same structures, 227 barriers differed by 14% of their mean in r²SCAN, 8% in HSE06, 7% in DD-PBE0 and 18% in HISS (root mean squares). On average r²SCAN's were 7% lower, and HISS's 7% higher. The following tests are of the same methods in amorphous In–Ga–Zn oxides, and not in this film. At 34 sites r²SCAN's search was repeated with twice the effort and another seed. Of their 50 lowest barriers, 37 stayed within 0.05 eV. The rest moved by a median of 24%, and three several-fold, mostly as the defect began in another form. At the full cutoff and with opposite finite differences, 12 hops' r²SCAN prefactors moved by 0.08 of a decade (root mean square; 20%), but the harmonic approximation itself wasn't tested. Converged again in cells eight times as large, in r²SCAN at the lower cutoff, 61 barriers moved by 0.10 eV (root mean square; 12% of their mean), and most where the defect rearranges the film widely. Nine more had saddles whose filled level lay over r²SCAN's conduction edge or within 0.3 eV of it, and at least four of those ionised. Even with their electrons kept at the defect, the nine fell by 25% on average (17% in HSE06 at those structures), and two by over 75%.", "lab_check": "Nothing that this method gives for defects in this film has been checked against measurements. Against six measured amorphous oxides with Sn or Mg, HSE06's gaps were on average 31% too narrow, and HISS's and DD-PBE0's 12 and 15% off (root mean squares). What follows is of the same method in oxides of In, Ga and Zn alone. We found no measured barrier or rate that is known to be this defect's, so these values are unchecked. Models of films' anneals and transistors' drift that were built on like calculations have missed their tests against measurements.", "cell": {"atoms": "In60 O90", "side_Å": 12.55, "film's_density_g/cm³": 7.01}, "site": "cell 6, site 63 (In4), an O that was chosen at random, apart from its cell's others", "charges": [{"charge": "+1", "start": {"vacant_O_site_in_the_perfect_film": {"its_metals_(and_how_many_O_each_has)": "In at 2.15 Å (6 O), In at 2.21 Å (6 O), In at 2.22 Å (6 O), In at 2.24 Å (5 O)", "Bader_charge_e": -1.29, "electron's_potential_energy_over_the_mean_at_O_eV": -0.09}, "hydrogen_is": "H on metal", "hydrogen": [{"nearest_O_Å": 2.69, "its_metals": "In at 2.01 Å (5 O), In at 2.19 Å (5 O), In at 2.28 Å (5 O)", "Bader_charge_e": -0.52}]}, "search": "36 relaxations at neighbouring places, 12 NEBs and 13 saddles", "ionising": "It can give electrons to the conduction band, as it becomes a hydroxyl. In r²SCAN the lowest such way found has its top 1.19 eV over the start. That is only an upper bound, and has no rate, since the band lies well over its true edge at this k-point.", "hops": "None with a converged saddle and its electrons trapped all the way was found within about 3 eV, which doesn't show that there is none."}], "note_on_the_runs": "A run of rough relaxations has up to four, with the time of all and the steps of the longest.", "run_times": ["rough r²SCAN relaxations of a search, in our DFT code, 9 runs (150 atoms): 363 to 711 s each on 4 vCPUs (AMD EPYC).", "rough r²SCAN bands, with their saddles and descents, in our DFT code, 12 runs (150 atoms): 209 to 3,884 s each on 4 vCPUs (AMD EPYC, Intel Xeon).", "r²SCAN saddle search and single point, in our DFT code (150 atoms): 182 s on 8 vCPUs (AMD EPYC)."]}